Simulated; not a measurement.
{"series": "Thermal ALD from Rh(EtCp)(cod) and HCOOH", "what_changes": "the film or its face", "about": "These values are gathered from the members' own records, and the series may have further members that aren't given here. A pair of members is compared in the methods that have both. The methods disagree on it if two put it in opposite orders, each by more than any stated margin, and it's otherwise too close to tell if one is within that margin. Signs are counted likewise. A percentage is null where the mean size is within the margin. Agreement between methods doesn't show that they're right.", "quantities": [{"quantity": "the lowest temperature at which the film grows, limited or not, in K", "methods_and_checks": ["Our own mean-field simulations of thermal ALD on one face of the film, every 25 °C from 50 to 650 °C, with rate constants from plane-wave DFT: rev-vdW-DF2's structures and vibrations, and each functional's single points. Doses are 10 Pa of the precursor for 2 s and 100 Pa of each co-reactant for 10 s. optB88-vdW is close kin to rev-vdW-DF2, and RPBE has no dispersion, which can give a molecule a false barrier to landing. The model has only the film's own surface and buries free carbon only where a quantity says so, so it can miss the decomposition that ends a real window. It assumes that by-products never return, so that an uphill cycle can run, that a dose of Si or B limits itself, and that just one layer of a compound film can react in a cycle, and mixes freely. It also assumes that H and a co-reactant's own species don't crowd the precursor's, though in DFT's layers they do. Many windows rest on that, so a note gives rev-vdW-DF2's value with shared crowding where it differs. Each cycle has its own list of steps, whose choice can change a carbon-bearing precursor's growth hundreds of times, and decide whether there is any. A full layer can jam, since a step's products need their whole size in it, which can give a false lack of growth. Growth can be very sensitive to those sizes: making one residue 7% smaller cut one cycle's a hundredfold, and giving fragments that differ only in H their own sizes, in place of one, moved some onsets by over 200 K, in several functionals alike. Growth counts as the film's where it's near its composition, the precursor doesn't go on depositing with its residues, and no one foreign solid stays favoured, with over one atom a nm² of its foreign elements on the face, through all the doses (in unlimited growth, the precursor's) of the last cycle, or of most of the last ones where they swing. One usually is after some dose, so a real film may be impure. Growth doesn't count as self-limited where a longer dose of the precursor, or of a co-reactant with Al or Zn, was found to raise the deposit steeply, to several layers. All four functionals put every checked deposition from a halide, a carbonyl or RuO4 too far uphill, by about half of its enthalpy's mean size, so a lack of growth, or etching, may be false even where they agree. This model missed our pass mark against published processes (70% of each outcome right, and temperatures within 50 K, better than guessing their median and 75% in order). So did an earlier version, whose cases guided its changes. It ran at its own doses, on flat faces, and is fitted to no case, but wasn't built blind to any. Growth counted, self-limited or not, at any temperature that the paper tried, unless one foreign solid stayed favoured. The figures are rev-vdW-DF2's. Its new cases are too few for a pass. Of 6 processes that grew the metal, it grew it in 3, but all of those are just old cases with one more dose. In 6 that grew an oxide or a nitride, it grew no metal, but nothing else either. For 7 precursors, its temperatures of decomposition were a mean 219 K from the published ones (42% of the absolute temperature; +162 K with its sign), or 120 K (23%; +40 K) if their carbon can become graphite, against 85 K for guessing their median. Many of the published ones are only upper bounds, and one is disputed. On the old cases, which are no test of the changes, it grew the metal in 19 of the 24 that did (RPBE in 4, and rev-vdW-DF2 in 2 if every adsorbate crowds every other), and wrongly in 3 of the 11 that didn't. It was off by 78 K (16%; +58 K) in 18 lowest reported temperatures of growth, against 47 K for guessing, and by 267 K (50%; +255 K) in 8 of decomposition, or 126 K (24%; +37 K) with graphite, against 86 K. Temperatures outside 50 to 650 °C count as those ends, and without graphite 9 of the 15 precursors didn't decompose below 650 °C. Most of the processes that grew the metal burn the ligands of Ru, Rh or Ir, and none confirms the model's growth from a chloride, or of a silicide or an aluminide. The model also missed our pass mark on published processes for Co, Cu, Ni, Pt, W and four nitrides, with no silicide or aluminide among them. They were listed beforehand, but the model was then changed after runs on closely related cycles, and a few weren't calculated. In rev-vdW-DF2 it grew the metal in 13 of 15 that did (7 if every adsorbate crowds every other, and 4 in RPBE), though two of those were only a Cu precursor's own decomposition. The count stayed at 13 until more of nitrogen's steps were added, which made it 14, but that came after these results had been seen, so the gain is no test. It grew the metal in just 2 of 12 more that had been set aside as poorer tests. It grew a conducting nitride in 2 of 10 that did, and only from 450 °C. Of 28 that gave an oxide, another nitride or nothing, it wrongly grew the conductor in 11 (4 with that crowding), and nothing in 14. With O₂ or O₃ as the only co-reactant, all 12 processes of Co, Cu, Ni and W really gave oxides, but it gave the metal in 7. It was off by a mean 122 K (23% of the absolute temperature; +89 K with its sign) in 11 lowest reported temperatures of growth, most of all on the nitrides, against 79 K for guessing their median. In 11 temperatures of decomposition, many only bounds and none on Cu or Ni, it was off by 264 K (51%; +264 K), or 135 K (26%; +84 K) with graphite, against 66 K. Those figures count as 650 °C the 2 that didn't grow below that, and the 7 that didn't decompose (1 with graphite)."], "members": [{"member": "Rh(100)", "note": "None up to 923 K in RPBE. With shared crowding, 923 K. The cycles already deposit from 648 K in rev-vdW-DF2 (solid C), 648 K in r²SCAN+rVV10 (solid C) and 698 K in optB88-vdW (solid C), and only the favouring of that solid keeps this from counting. How much of it would form wasn't calculated. At 400 °C rev-vdW-DF2 favours solid C after Rh(EtCp)(cod), by 0.65 eV an atom. The model keeps such atoms on top, for another dose to remove, so a real film may be less pure, or that solid. The precursor's carbon has no sink in the model's main runs, so any that stays shuts the face, and limits the growth by assumption. A lack of deposition by the precursor alone, or a window's upper end, is therefore no sign that it's stable. In the other limit, if its carbon can also become graphite with no barrier, which may be too easy, the precursor alone first goes on depositing at 275 °C in rev-vdW-DF2. Only bare C atoms and chains become graphite, so any other fragments can jam the face, and delay that by over 100 K. At 375 to 400 °C in optB88-vdW the cycles don't settle, but swing, and their mean is given. Such swings need the model's uniform layer, and may not be real.", "rev-vdW-DF2": 673.0, "r²SCAN+rVV10": 723.0, "optB88-vdW": 723.0}, {"member": "Rh(111)", "note": "None up to 923 K in RPBE. With shared crowding, 723 K. The cycles already deposit from 798 K in r²SCAN+rVV10 (solid C) and 698 K in optB88-vdW (solid C), and only the favouring of that solid keeps this from counting. How much of it would form wasn't calculated. At 475 °C rev-vdW-DF2 favours solid C after Rh(EtCp)(cod), by 0.88 eV an atom. The model keeps such atoms on top, for another dose to remove, so a real film may be less pure, or that solid. The precursor's carbon has no sink in the model's main runs, so any that stays shuts the face, and limits the growth by assumption. A lack of deposition by the precursor alone, or a window's upper end, is therefore no sign that it's stable. In the other limit, if its carbon can also become graphite with no barrier, which may be too easy, the precursor alone first goes on depositing at 325 °C in rev-vdW-DF2. Only bare C atoms and chains become graphite, so any other fragments can jam the face, and delay that by over 100 K.", "rev-vdW-DF2": 748.0, "r²SCAN+rVV10": 823.0, "optB88-vdW": 723.0}, {"member": "Rh(211)", "note": "None up to 923 K in RPBE. The cycles already deposit from 548 K in rev-vdW-DF2 (solid C), 598 K in r²SCAN+rVV10 (solid C) and 573 K in optB88-vdW (solid C), and only the favouring of that solid keeps this from counting. How much of it would form wasn't calculated. At 375 °C rev-vdW-DF2 favours solid C after Rh(EtCp)(cod), by 0.82 eV an atom. The model keeps such atoms on top, for another dose to remove, so a real film may be less pure, or that solid. In the model all sites are alike, and each fragment and top has the best place that was found, so on this face every site can act as the step's edge, and the terraces have no paths of their own. As the precursor lands, a ligand already lets go of much of its hold on the metal, so its binding includes that, and its first barriers aren't those of the whole molecule. Whether a search finds such a form is partly chance, and can make similar precursors' binding differ by over 2 eV. The precursor's carbon has no sink in the model's main runs, so any that stays shuts the face, and limits the growth by assumption. A lack of deposition by the precursor alone, or a window's upper end, is therefore no sign that it's stable. In the other limit, if its carbon can also become graphite with no barrier, which may be too easy, the precursor alone first goes on depositing at 275 °C in rev-vdW-DF2. Only bare C atoms and chains become graphite, so any other fragments can jam the face, and delay that by over 100 K. At 375 to 400 °C in optB88-vdW the cycles don't settle, but swing, and their mean is given. Such swings need the model's uniform layer, and may not be real.", "rev-vdW-DF2": 623.0, "r²SCAN+rVV10": 673.0, "optB88-vdW": 648.0}], "agreement": {"margin": 25.0, "all methods": {"on_each_member's_sign": {"agree": 3, "disagree": 0}, "on_each_pair's_order": {"agree": 2, "disagree": 0, "too_close_to_tell": 1}}, "r²SCAN+rVV10 against rev-vdW-DF2": {"on_each_member's_sign": {"agree": 3, "disagree": 0}, "on_each_pair's_order": {"agree": 3, "disagree": 0}, "mean_difference": 58.3, "mean_absolute_difference_as_percent_of_the_mean_size": 8.6, "mean_absolute_difference_in_changes_between_members_as_percent_of_their_mean_size": 20.0}, "optB88-vdW against rev-vdW-DF2": {"on_each_member's_sign": {"agree": 3, "disagree": 0}, "on_each_pair's_order": {"agree": 2, "disagree": 0, "too_close_to_tell": 1}, "mean_difference": 16.7, "mean_absolute_difference_as_percent_of_the_mean_size": 4.9, "mean_absolute_difference_in_changes_between_members_as_percent_of_their_mean_size": 60.0}}}, {"quantity": "the lowest temperature at which one dose of the precursor by itself leaves a C atom a nm² in broken ligands, in K", "methods_and_checks": ["Our own mean-field simulations of thermal ALD on one face of the film, every 25 °C from 50 to 650 °C, with rate constants from plane-wave DFT: rev-vdW-DF2's structures and vibrations, and each functional's single points. Doses are 10 Pa of the precursor for 2 s and 100 Pa of each co-reactant for 10 s. optB88-vdW is close kin to rev-vdW-DF2, and RPBE has no dispersion, which can give a molecule a false barrier to landing. The model has only the film's own surface and buries free carbon only where a quantity says so, so it can miss the decomposition that ends a real window. It assumes that by-products never return, so that an uphill cycle can run, that a dose of Si or B limits itself, and that just one layer of a compound film can react in a cycle, and mixes freely. It also assumes that H and a co-reactant's own species don't crowd the precursor's, though in DFT's layers they do. Many windows rest on that, so a note gives rev-vdW-DF2's value with shared crowding where it differs. Each cycle has its own list of steps, whose choice can change a carbon-bearing precursor's growth hundreds of times, and decide whether there is any. A full layer can jam, since a step's products need their whole size in it, which can give a false lack of growth. Growth can be very sensitive to those sizes: making one residue 7% smaller cut one cycle's a hundredfold, and giving fragments that differ only in H their own sizes, in place of one, moved some onsets by over 200 K, in several functionals alike. Growth counts as the film's where it's near its composition, the precursor doesn't go on depositing with its residues, and no one foreign solid stays favoured, with over one atom a nm² of its foreign elements on the face, through all the doses (in unlimited growth, the precursor's) of the last cycle, or of most of the last ones where they swing. One usually is after some dose, so a real film may be impure. Growth doesn't count as self-limited where a longer dose of the precursor, or of a co-reactant with Al or Zn, was found to raise the deposit steeply, to several layers. All four functionals put every checked deposition from a halide, a carbonyl or RuO4 too far uphill, by about half of its enthalpy's mean size, so a lack of growth, or etching, may be false even where they agree. This model missed our pass mark against published processes (70% of each outcome right, and temperatures within 50 K, better than guessing their median and 75% in order). So did an earlier version, whose cases guided its changes. It ran at its own doses, on flat faces, and is fitted to no case, but wasn't built blind to any. Growth counted, self-limited or not, at any temperature that the paper tried, unless one foreign solid stayed favoured. The figures are rev-vdW-DF2's. Its new cases are too few for a pass. Of 6 processes that grew the metal, it grew it in 3, but all of those are just old cases with one more dose. In 6 that grew an oxide or a nitride, it grew no metal, but nothing else either. For 7 precursors, its temperatures of decomposition were a mean 219 K from the published ones (42% of the absolute temperature; +162 K with its sign), or 120 K (23%; +40 K) if their carbon can become graphite, against 85 K for guessing their median. Many of the published ones are only upper bounds, and one is disputed. On the old cases, which are no test of the changes, it grew the metal in 19 of the 24 that did (RPBE in 4, and rev-vdW-DF2 in 2 if every adsorbate crowds every other), and wrongly in 3 of the 11 that didn't. It was off by 78 K (16%; +58 K) in 18 lowest reported temperatures of growth, against 47 K for guessing, and by 267 K (50%; +255 K) in 8 of decomposition, or 126 K (24%; +37 K) with graphite, against 86 K. Temperatures outside 50 to 650 °C count as those ends, and without graphite 9 of the 15 precursors didn't decompose below 650 °C. Most of the processes that grew the metal burn the ligands of Ru, Rh or Ir, and none confirms the model's growth from a chloride, or of a silicide or an aluminide. The model also missed our pass mark on published processes for Co, Cu, Ni, Pt, W and four nitrides, with no silicide or aluminide among them. They were listed beforehand, but the model was then changed after runs on closely related cycles, and a few weren't calculated. In rev-vdW-DF2 it grew the metal in 13 of 15 that did (7 if every adsorbate crowds every other, and 4 in RPBE), though two of those were only a Cu precursor's own decomposition. The count stayed at 13 until more of nitrogen's steps were added, which made it 14, but that came after these results had been seen, so the gain is no test. It grew the metal in just 2 of 12 more that had been set aside as poorer tests. It grew a conducting nitride in 2 of 10 that did, and only from 450 °C. Of 28 that gave an oxide, another nitride or nothing, it wrongly grew the conductor in 11 (4 with that crowding), and nothing in 14. With O₂ or O₃ as the only co-reactant, all 12 processes of Co, Cu, Ni and W really gave oxides, but it gave the metal in 7. It was off by a mean 122 K (23% of the absolute temperature; +89 K with its sign) in 11 lowest reported temperatures of growth, most of all on the nitrides, against 79 K for guessing their median. In 11 temperatures of decomposition, many only bounds and none on Cu or Ni, it was off by 264 K (51%; +264 K), or 135 K (26%; +84 K) with graphite, against 66 K. Those figures count as 650 °C the 2 that didn't grow below that, and the 7 that didn't decompose (1 with graphite)."], "members": [{"member": "Rh(100)", "note": "Perhaps lower in rev-vdW-DF2, r²SCAN+rVV10 and optB88-vdW. The precursor's carbon has no sink in the model's main runs, so any that stays shuts the face, and limits the growth by assumption. A lack of deposition by the precursor alone, or a window's upper end, is therefore no sign that it's stable. In the other limit, if its carbon can also become graphite with no barrier, which may be too easy, the precursor alone first goes on depositing at 275 °C in rev-vdW-DF2. Only bare C atoms and chains become graphite, so any other fragments can jam the face, and delay that by over 100 K.", "rev-vdW-DF2": 323.0, "r²SCAN+rVV10": 323.0, "optB88-vdW": 323.0, "RPBE": 873.0}, {"member": "Rh(111)", "note": "None up to 923 K in RPBE. Perhaps lower in rev-vdW-DF2, r²SCAN+rVV10 and optB88-vdW. The precursor's carbon has no sink in the model's main runs, so any that stays shuts the face, and limits the growth by assumption. A lack of deposition by the precursor alone, or a window's upper end, is therefore no sign that it's stable. In the other limit, if its carbon can also become graphite with no barrier, which may be too easy, the precursor alone first goes on depositing at 325 °C in rev-vdW-DF2. Only bare C atoms and chains become graphite, so any other fragments can jam the face, and delay that by over 100 K.", "rev-vdW-DF2": 323.0, "r²SCAN+rVV10": 323.0, "optB88-vdW": 323.0}, {"member": "Rh(211)", "note": "None up to 923 K in RPBE. Perhaps lower in rev-vdW-DF2, r²SCAN+rVV10 and optB88-vdW. In the model all sites are alike, and each fragment and top has the best place that was found, so on this face every site can act as the step's edge, and the terraces have no paths of their own. As the precursor lands, a ligand already lets go of much of its hold on the metal, so its binding includes that, and its first barriers aren't those of the whole molecule. Whether a search finds such a form is partly chance, and can make similar precursors' binding differ by over 2 eV. The precursor's carbon has no sink in the model's main runs, so any that stays shuts the face, and limits the growth by assumption. A lack of deposition by the precursor alone, or a window's upper end, is therefore no sign that it's stable. In the other limit, if its carbon can also become graphite with no barrier, which may be too easy, the precursor alone first goes on depositing at 275 °C in rev-vdW-DF2. Only bare C atoms and chains become graphite, so any other fragments can jam the face, and delay that by over 100 K.", "rev-vdW-DF2": 323.0, "r²SCAN+rVV10": 323.0, "optB88-vdW": 323.0}], "agreement": {"margin": 25.0, "all methods but RPBE": {"on_each_member's_sign": {"agree": 3, "disagree": 0}, "on_each_pair's_order": {"agree": 0, "disagree": 0, "too_close_to_tell": 3}}, "all methods": {"on_each_member's_sign": {"agree": 3, "disagree": 0}, "on_each_pair's_order": {"agree": 0, "disagree": 0, "too_close_to_tell": 3}}, "r²SCAN+rVV10 against rev-vdW-DF2": {"on_each_member's_sign": {"agree": 3, "disagree": 0}, "on_each_pair's_order": {"agree": 0, "disagree": 0, "too_close_to_tell": 3}, "mean_difference": 0.0, "mean_absolute_difference_as_percent_of_the_mean_size": 0.0, "mean_absolute_difference_in_changes_between_members_as_percent_of_their_mean_size": null}, "optB88-vdW against rev-vdW-DF2": {"on_each_member's_sign": {"agree": 3, "disagree": 0}, "on_each_pair's_order": {"agree": 0, "disagree": 0, "too_close_to_tell": 3}, "mean_difference": 0.0, "mean_absolute_difference_as_percent_of_the_mean_size": 0.0, "mean_absolute_difference_in_changes_between_members_as_percent_of_their_mean_size": null}}}, {"quantity": "the lowest temperature at which the precursor by itself goes on depositing if its carbon can also become graphite with no barrier, in K", "methods_and_checks": ["Our own mean-field simulations of thermal ALD on one face of the film, every 25 °C from 50 to 650 °C, with rate constants from plane-wave DFT: rev-vdW-DF2's structures and vibrations, and each functional's single points. Doses are 10 Pa of the precursor for 2 s and 100 Pa of each co-reactant for 10 s. optB88-vdW is close kin to rev-vdW-DF2, and RPBE has no dispersion, which can give a molecule a false barrier to landing. The model has only the film's own surface and buries free carbon only where a quantity says so, so it can miss the decomposition that ends a real window. It assumes that by-products never return, so that an uphill cycle can run, that a dose of Si or B limits itself, and that just one layer of a compound film can react in a cycle, and mixes freely. It also assumes that H and a co-reactant's own species don't crowd the precursor's, though in DFT's layers they do. Many windows rest on that, so a note gives rev-vdW-DF2's value with shared crowding where it differs. Each cycle has its own list of steps, whose choice can change a carbon-bearing precursor's growth hundreds of times, and decide whether there is any. A full layer can jam, since a step's products need their whole size in it, which can give a false lack of growth. Growth can be very sensitive to those sizes: making one residue 7% smaller cut one cycle's a hundredfold, and giving fragments that differ only in H their own sizes, in place of one, moved some onsets by over 200 K, in several functionals alike. Growth counts as the film's where it's near its composition, the precursor doesn't go on depositing with its residues, and no one foreign solid stays favoured, with over one atom a nm² of its foreign elements on the face, through all the doses (in unlimited growth, the precursor's) of the last cycle, or of most of the last ones where they swing. One usually is after some dose, so a real film may be impure. Growth doesn't count as self-limited where a longer dose of the precursor, or of a co-reactant with Al or Zn, was found to raise the deposit steeply, to several layers. All four functionals put every checked deposition from a halide, a carbonyl or RuO4 too far uphill, by about half of its enthalpy's mean size, so a lack of growth, or etching, may be false even where they agree. This model missed our pass mark against published processes (70% of each outcome right, and temperatures within 50 K, better than guessing their median and 75% in order). So did an earlier version, whose cases guided its changes. It ran at its own doses, on flat faces, and is fitted to no case, but wasn't built blind to any. Growth counted, self-limited or not, at any temperature that the paper tried, unless one foreign solid stayed favoured. The figures are rev-vdW-DF2's. Its new cases are too few for a pass. Of 6 processes that grew the metal, it grew it in 3, but all of those are just old cases with one more dose. In 6 that grew an oxide or a nitride, it grew no metal, but nothing else either. For 7 precursors, its temperatures of decomposition were a mean 219 K from the published ones (42% of the absolute temperature; +162 K with its sign), or 120 K (23%; +40 K) if their carbon can become graphite, against 85 K for guessing their median. Many of the published ones are only upper bounds, and one is disputed. On the old cases, which are no test of the changes, it grew the metal in 19 of the 24 that did (RPBE in 4, and rev-vdW-DF2 in 2 if every adsorbate crowds every other), and wrongly in 3 of the 11 that didn't. It was off by 78 K (16%; +58 K) in 18 lowest reported temperatures of growth, against 47 K for guessing, and by 267 K (50%; +255 K) in 8 of decomposition, or 126 K (24%; +37 K) with graphite, against 86 K. Temperatures outside 50 to 650 °C count as those ends, and without graphite 9 of the 15 precursors didn't decompose below 650 °C. Most of the processes that grew the metal burn the ligands of Ru, Rh or Ir, and none confirms the model's growth from a chloride, or of a silicide or an aluminide. The model also missed our pass mark on published processes for Co, Cu, Ni, Pt, W and four nitrides, with no silicide or aluminide among them. They were listed beforehand, but the model was then changed after runs on closely related cycles, and a few weren't calculated. In rev-vdW-DF2 it grew the metal in 13 of 15 that did (7 if every adsorbate crowds every other, and 4 in RPBE), though two of those were only a Cu precursor's own decomposition. The count stayed at 13 until more of nitrogen's steps were added, which made it 14, but that came after these results had been seen, so the gain is no test. It grew the metal in just 2 of 12 more that had been set aside as poorer tests. It grew a conducting nitride in 2 of 10 that did, and only from 450 °C. Of 28 that gave an oxide, another nitride or nothing, it wrongly grew the conductor in 11 (4 with that crowding), and nothing in 14. With O₂ or O₃ as the only co-reactant, all 12 processes of Co, Cu, Ni and W really gave oxides, but it gave the metal in 7. It was off by a mean 122 K (23% of the absolute temperature; +89 K with its sign) in 11 lowest reported temperatures of growth, most of all on the nitrides, against 79 K for guessing their median. In 11 temperatures of decomposition, many only bounds and none on Cu or Ni, it was off by 264 K (51%; +264 K), or 135 K (26%; +84 K) with graphite, against 66 K. Those figures count as 650 °C the 2 that didn't grow below that, and the 7 that didn't decompose (1 with graphite)."], "members": [{"member": "Rh(100)", "note": "No temperature can be given in RPBE. With shared crowding, 573 K. The precursor's carbon has no sink in the model's main runs, so any that stays shuts the face, and limits the growth by assumption. A lack of deposition by the precursor alone, or a window's upper end, is therefore no sign that it's stable. In the other limit, if its carbon can also become graphite with no barrier, which may be too easy, the precursor alone first goes on depositing at 275 °C in rev-vdW-DF2. Only bare C atoms and chains become graphite, so any other fragments can jam the face, and delay that by over 100 K.", "rev-vdW-DF2": 548.0, "r²SCAN+rVV10": 598.0, "optB88-vdW": 548.0}, {"member": "Rh(111)", "note": "No temperature can be given in RPBE. The precursor's carbon has no sink in the model's main runs, so any that stays shuts the face, and limits the growth by assumption. A lack of deposition by the precursor alone, or a window's upper end, is therefore no sign that it's stable. In the other limit, if its carbon can also become graphite with no barrier, which may be too easy, the precursor alone first goes on depositing at 325 °C in rev-vdW-DF2. Only bare C atoms and chains become graphite, so any other fragments can jam the face, and delay that by over 100 K.", "rev-vdW-DF2": 598.0, "r²SCAN+rVV10": 623.0, "optB88-vdW": 623.0}, {"member": "Rh(211)", "note": "No temperature can be given in RPBE. In the model all sites are alike, and each fragment and top has the best place that was found, so on this face every site can act as the step's edge, and the terraces have no paths of their own. As the precursor lands, a ligand already lets go of much of its hold on the metal, so its binding includes that, and its first barriers aren't those of the whole molecule. Whether a search finds such a form is partly chance, and can make similar precursors' binding differ by over 2 eV. The precursor's carbon has no sink in the model's main runs, so any that stays shuts the face, and limits the growth by assumption. A lack of deposition by the precursor alone, or a window's upper end, is therefore no sign that it's stable. In the other limit, if its carbon can also become graphite with no barrier, which may be too easy, the precursor alone first goes on depositing at 275 °C in rev-vdW-DF2. Only bare C atoms and chains become graphite, so any other fragments can jam the face, and delay that by over 100 K.", "rev-vdW-DF2": 548.0, "r²SCAN+rVV10": 573.0, "optB88-vdW": 548.0}], "agreement": {"margin": 25.0, "all methods": {"on_each_member's_sign": {"agree": 3, "disagree": 0}, "on_each_pair's_order": {"agree": 1, "disagree": 0, "too_close_to_tell": 2}}, "r²SCAN+rVV10 against rev-vdW-DF2": {"on_each_member's_sign": {"agree": 3, "disagree": 0}, "on_each_pair's_order": {"agree": 1, "disagree": 0, "too_close_to_tell": 2}, "mean_difference": 33.3, "mean_absolute_difference_as_percent_of_the_mean_size": 5.9, "mean_absolute_difference_in_changes_between_members_as_percent_of_their_mean_size": 50.0}, "optB88-vdW against rev-vdW-DF2": {"on_each_member's_sign": {"agree": 3, "disagree": 0}, "on_each_pair's_order": {"agree": 2, "disagree": 0, "too_close_to_tell": 1}, "mean_difference": 8.33, "mean_absolute_difference_as_percent_of_the_mean_size": 1.5, "mean_absolute_difference_in_changes_between_members_as_percent_of_their_mean_size": 50.0}}}, {"quantity": "the width of the film's window of self-limited growth up to 400 °C, in K (25 for each temperature in it)", "methods_and_checks": ["Our own mean-field simulations of thermal ALD on one face of the film, every 25 °C from 50 to 650 °C, with rate constants from plane-wave DFT: rev-vdW-DF2's structures and vibrations, and each functional's single points. Doses are 10 Pa of the precursor for 2 s and 100 Pa of each co-reactant for 10 s. optB88-vdW is close kin to rev-vdW-DF2, and RPBE has no dispersion, which can give a molecule a false barrier to landing. The model has only the film's own surface and buries free carbon only where a quantity says so, so it can miss the decomposition that ends a real window. It assumes that by-products never return, so that an uphill cycle can run, that a dose of Si or B limits itself, and that just one layer of a compound film can react in a cycle, and mixes freely. It also assumes that H and a co-reactant's own species don't crowd the precursor's, though in DFT's layers they do. Many windows rest on that, so a note gives rev-vdW-DF2's value with shared crowding where it differs. Each cycle has its own list of steps, whose choice can change a carbon-bearing precursor's growth hundreds of times, and decide whether there is any. A full layer can jam, since a step's products need their whole size in it, which can give a false lack of growth. Growth can be very sensitive to those sizes: making one residue 7% smaller cut one cycle's a hundredfold, and giving fragments that differ only in H their own sizes, in place of one, moved some onsets by over 200 K, in several functionals alike. Growth counts as the film's where it's near its composition, the precursor doesn't go on depositing with its residues, and no one foreign solid stays favoured, with over one atom a nm² of its foreign elements on the face, through all the doses (in unlimited growth, the precursor's) of the last cycle, or of most of the last ones where they swing. One usually is after some dose, so a real film may be impure. Growth doesn't count as self-limited where a longer dose of the precursor, or of a co-reactant with Al or Zn, was found to raise the deposit steeply, to several layers. All four functionals put every checked deposition from a halide, a carbonyl or RuO4 too far uphill, by about half of its enthalpy's mean size, so a lack of growth, or etching, may be false even where they agree. This model missed our pass mark against published processes (70% of each outcome right, and temperatures within 50 K, better than guessing their median and 75% in order). So did an earlier version, whose cases guided its changes. It ran at its own doses, on flat faces, and is fitted to no case, but wasn't built blind to any. Growth counted, self-limited or not, at any temperature that the paper tried, unless one foreign solid stayed favoured. The figures are rev-vdW-DF2's. Its new cases are too few for a pass. Of 6 processes that grew the metal, it grew it in 3, but all of those are just old cases with one more dose. In 6 that grew an oxide or a nitride, it grew no metal, but nothing else either. For 7 precursors, its temperatures of decomposition were a mean 219 K from the published ones (42% of the absolute temperature; +162 K with its sign), or 120 K (23%; +40 K) if their carbon can become graphite, against 85 K for guessing their median. Many of the published ones are only upper bounds, and one is disputed. On the old cases, which are no test of the changes, it grew the metal in 19 of the 24 that did (RPBE in 4, and rev-vdW-DF2 in 2 if every adsorbate crowds every other), and wrongly in 3 of the 11 that didn't. It was off by 78 K (16%; +58 K) in 18 lowest reported temperatures of growth, against 47 K for guessing, and by 267 K (50%; +255 K) in 8 of decomposition, or 126 K (24%; +37 K) with graphite, against 86 K. Temperatures outside 50 to 650 °C count as those ends, and without graphite 9 of the 15 precursors didn't decompose below 650 °C. Most of the processes that grew the metal burn the ligands of Ru, Rh or Ir, and none confirms the model's growth from a chloride, or of a silicide or an aluminide. The model also missed our pass mark on published processes for Co, Cu, Ni, Pt, W and four nitrides, with no silicide or aluminide among them. They were listed beforehand, but the model was then changed after runs on closely related cycles, and a few weren't calculated. In rev-vdW-DF2 it grew the metal in 13 of 15 that did (7 if every adsorbate crowds every other, and 4 in RPBE), though two of those were only a Cu precursor's own decomposition. The count stayed at 13 until more of nitrogen's steps were added, which made it 14, but that came after these results had been seen, so the gain is no test. It grew the metal in just 2 of 12 more that had been set aside as poorer tests. It grew a conducting nitride in 2 of 10 that did, and only from 450 °C. Of 28 that gave an oxide, another nitride or nothing, it wrongly grew the conductor in 11 (4 with that crowding), and nothing in 14. With O₂ or O₃ as the only co-reactant, all 12 processes of Co, Cu, Ni and W really gave oxides, but it gave the metal in 7. It was off by a mean 122 K (23% of the absolute temperature; +89 K with its sign) in 11 lowest reported temperatures of growth, most of all on the nitrides, against 79 K for guessing their median. In 11 temperatures of decomposition, many only bounds and none on Cu or Ni, it was off by 264 K (51%; +264 K), or 135 K (26%; +84 K) with graphite, against 66 K. Those figures count as 650 °C the 2 that didn't grow below that, and the 7 that didn't decompose (1 with graphite)."], "members": [{"member": "Rh(100)", "note": "With shared crowding, 0 K. The precursor's own deposition leaves 0 K of rev-vdW-DF2's window if its carbon can also become graphite with no barrier. At 400 °C rev-vdW-DF2 favours solid C after Rh(EtCp)(cod), by 0.65 eV an atom. The model keeps such atoms on top, for another dose to remove, so a real film may be less pure, or that solid. The precursor's carbon has no sink in the model's main runs, so any that stays shuts the face, and limits the growth by assumption. A lack of deposition by the precursor alone, or a window's upper end, is therefore no sign that it's stable. In the other limit, if its carbon can also become graphite with no barrier, which may be too easy, the precursor alone first goes on depositing at 275 °C in rev-vdW-DF2. Only bare C atoms and chains become graphite, so any other fragments can jam the face, and delay that by over 100 K. At 375 to 400 °C in optB88-vdW the cycles don't settle, but swing, and their mean is given. Such swings need the model's uniform layer, and may not be real.", "rev-vdW-DF2": 25.0, "r²SCAN+rVV10": 0.0, "optB88-vdW": 0.0, "RPBE": 0.0}, {"member": "Rh(111)", "note": "The precursor's carbon has no sink in the model's main runs, so any that stays shuts the face, and limits the growth by assumption. A lack of deposition by the precursor alone, or a window's upper end, is therefore no sign that it's stable. In the other limit, if its carbon can also become graphite with no barrier, which may be too easy, the precursor alone first goes on depositing at 325 °C in rev-vdW-DF2. Only bare C atoms and chains become graphite, so any other fragments can jam the face, and delay that by over 100 K.", "rev-vdW-DF2": 0.0, "r²SCAN+rVV10": 0.0, "optB88-vdW": 0.0, "RPBE": 0.0}, {"member": "Rh(211)", "note": "The precursor's own deposition leaves 0 K of rev-vdW-DF2's window if its carbon can also become graphite with no barrier. At 375 °C rev-vdW-DF2 favours solid C after Rh(EtCp)(cod), by 0.82 eV an atom. The model keeps such atoms on top, for another dose to remove, so a real film may be less pure, or that solid. In the model all sites are alike, and each fragment and top has the best place that was found, so on this face every site can act as the step's edge, and the terraces have no paths of their own. As the precursor lands, a ligand already lets go of much of its hold on the metal, so its binding includes that, and its first barriers aren't those of the whole molecule. Whether a search finds such a form is partly chance, and can make similar precursors' binding differ by over 2 eV. The precursor's carbon has no sink in the model's main runs, so any that stays shuts the face, and limits the growth by assumption. A lack of deposition by the precursor alone, or a window's upper end, is therefore no sign that it's stable. In the other limit, if its carbon can also become graphite with no barrier, which may be too easy, the precursor alone first goes on depositing at 275 °C in rev-vdW-DF2. Only bare C atoms and chains become graphite, so any other fragments can jam the face, and delay that by over 100 K. At 375 to 400 °C in optB88-vdW the cycles don't settle, but swing, and their mean is given. Such swings need the model's uniform layer, and may not be real.", "rev-vdW-DF2": 75.0, "r²SCAN+rVV10": 25.0, "optB88-vdW": 50.0, "RPBE": 0.0}], "agreement": {"margin": 25.0, "all methods but RPBE": {"on_each_member's_sign": {"agree": 0, "disagree": 0, "too_close_to_tell": 3}, "on_each_pair's_order": {"agree": 0, "disagree": 0, "too_close_to_tell": 3}}, "all methods": {"on_each_member's_sign": {"agree": 0, "disagree": 0, "too_close_to_tell": 3}, "on_each_pair's_order": {"agree": 0, "disagree": 0, "too_close_to_tell": 3}}, "r²SCAN+rVV10 against rev-vdW-DF2": {"on_each_member's_sign": {"agree": 0, "disagree": 0, "too_close_to_tell": 3}, "on_each_pair's_order": {"agree": 0, "disagree": 0, "too_close_to_tell": 3}, "mean_difference": -25.0, "mean_absolute_difference_as_percent_of_the_mean_size": 75.0, "mean_absolute_difference_in_changes_between_members_as_percent_of_their_mean_size": 66.7}, "optB88-vdW against rev-vdW-DF2": {"on_each_member's_sign": {"agree": 1, "disagree": 0, "too_close_to_tell": 2}, "on_each_pair's_order": {"agree": 2, "disagree": 0, "too_close_to_tell": 1}, "mean_difference": -16.7, "mean_absolute_difference_as_percent_of_the_mean_size": 50.0, "mean_absolute_difference_in_changes_between_members_as_percent_of_their_mean_size": 33.3}, "RPBE against rev-vdW-DF2": {"on_each_member's_sign": {"agree": 0, "disagree": 0, "too_close_to_tell": 3}, "on_each_pair's_order": {"agree": 0, "disagree": 0, "too_close_to_tell": 3}, "mean_difference": -33.3, "mean_absolute_difference_as_percent_of_the_mean_size": 100.0, "mean_absolute_difference_in_changes_between_members_as_percent_of_their_mean_size": 100.0}}}]}